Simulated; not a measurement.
{"formula": "Rb3NaIrO4", "space_group": "C2/c", "property": "orbital make-up of the electronic states", "method": {"name": "r²SCAN, with Löwdin's projections of the states", "program": "our DFT code", "known_error": "In our tests on 61 crystals, our DFT code and VASP agreed within 0.05 eV on a centre and 1 point on a share nine times in ten, but another choice of orbitals often changes a share by 10 to 60% of itself, and typically moves a centre by 0.1 eV, or by 0.3 for an early metal's d and 0.7 for a metal's p."}, "notes": ["Our DFT code projects the states on free atoms' orbitals, made orthogonal by Löwdin's method, and our own script averages over energy, so counts and shares are approximate.", "A shell's centre is the mean energy of the middle 80% of its filled states, over all its element's atoms, and its marks are the means around their 10% and 90% points. Its count includes its share of the bonds, so a formally empty shell has one too.", "What a shell has below the lowest energy that is counted, as in the 2s bands of N, O and F, is left out, so its count can be short.", "Energies are from the valence-band top, and states are counted down to −12 eV, or −17 for Rb 4p. A shell may have gaps between its marks, so its centre is a mean and needn't be a level. Weight in a distant band can pull a mark far out, and the centre too.", "The shares of the highest filled and the lowest empty state are means over any states that are degenerate with them. Those within 0.3 eV can differ, since a flatter band nearby can outweigh that state.", "The rest of the states lies in shells that aren't named, such as most elements' outer s, or in no orbital, as between the atoms. Most metals' empty p shells aren't projected on, so their neighbours' counts and shares take in part of that weight.", "These states are calculated without spin–orbit coupling, which would split Ir 5d and Rb 4p.", "The remaining notes are on the crystal's structure and ground state.", "With spin–orbit coupling a gap in r²SCAN is usually too narrow, so it needn't be nearer the real one than the gap without.", "The magnetic orders were compared without spin–orbit coupling, which is strong on Ir, and can change which is lowest.", "r²SCAN can choose the wrong magnetic order, or give one to a crystal that really has none."], "caution": "The crystal's structure or ground state is in some doubt; see the notes after the results.", "structure": {"cell": {"a": 10.352, "b": 10.65, "c": 6.807, "beta": 94.34}, "sites": [["Rb", "4e", 0, 0.0991, 0.25], ["Rb", "8f", 0.1599, 0.4302, 0.407], ["Na", "4e", 0, 0.7789, 0.25], ["Ir", "4c", 0.25, 0.25, 0], ["O", "8f", 0.0844, 0.3271, 0.0198], ["O", "8f", 0.1647, 0.103, 0.8929]], "relaxed_in": "r²SCAN", "starting_structure": "a guess, made by putting other elements into another crystal's structure, and relaxing or resizing it with learned potentials"}, "values": {"filled_shells": {"Rb 4p": {"electrons_per_atom": 5.9, "centre_eV": -11.12, "lower_mark_eV": -11.5, "upper_mark_eV": -10.9}, "Ir 5d": {"electrons_per_atom": 6.7, "centre_eV": -3.72, "lower_mark_eV": -5.9, "upper_mark_eV": -0.4}, "O 2p": {"electrons_per_atom": 5.1, "centre_eV": -2.83, "lower_mark_eV": -5.4, "upper_mark_eV": -1.0}}, "shares_within_0.3_eV_of_the_valence_band_top_percent": {"O 2p": 52, "Ir 5d": 42, "the rest": 6}, "shares_within_0.3_eV_of_the_conduction_band_bottom_percent": {"Ir 5d": 51, "O 2p": 44, "the rest": 5}, "shares_of_the_highest_filled_state_percent": {"O 2p": 53, "Ir 5d": 41, "the rest": 6}, "shares_of_the_lowest_empty_state_percent": {"Ir 5d": 51, "O 2p": 42, "the rest": 7}}, "ground_state": {"method": "r²SCAN", "program": "our DFT code", "energy_above_hull_meV_per_atom": 2, "magnetic_order": "antiferromagnetic"}, "notes_on_the_results": {"notes": ["The highest energy at which Rb 4p holds most of the states is −10.73 eV, and the next band begins 4.70 eV above that.", "The remaining notes are on the crystal's structure and ground state.", "Without a U, the gap in r²SCAN of a compound with moments on an open d shell can be several times too narrow."]}, "run_times": {"this_property": ["Our DFT code, r²SCAN single point with density of states (18 atoms, 4×4×4 k-mesh, 8×8×8 k-mesh for the density of states, spin-polarised): 3.8 min on 16 vCPUs (Intel Xeon)."]}}